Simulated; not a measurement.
{"property": "nucleation of a metal on a surface: a small cluster, flat against heaped", "metal": "Ta", "atoms": 6, "substrate": "bare cubic TaN(100), distorted", "series": ["Ta clusters on bare cubic TaN(100), distorted, by the number of atoms", "Clusters of 6 atoms on bare cubic TaN(100), distorted, by the metal", "Clusters of 6 Ta atoms, by the substrate"], "slab": "The slab was cut from the bulk crystal, with 3 atomic layers. The lowest is held at the bulk's places. Its cell has 96 atoms. Real cubic TaN has vacancies. This perfect, thin slab distorts, which in r²SCAN+rVV10 lifts one top N in four and lowers the energy by about 0.17 eV for each top Ta. That pattern is this cell's, not a measured one, and another functional or an adsorbate can change it. ", "method": "Plane-wave PAW DFT, with a dipole correction, a 3×3 k-mesh and 0.15 eV of Gaussian smearing, from which the energies are extrapolated to none. PBEsol (cutoff 510 eV) chose the structures. r²SCAN+rVV10 (510 eV) and RPBE (510 eV) relaxed those again wherever they give a value, with no wider search. All are on r²SCAN+rVV10's lattice. In the DFT code each final energy had a search for lower electronic states with collinear spins, which doesn't try every magnetic order. There is no spin–orbit, zero-point or thermal term, and no vibrations were calculated. The free atom is in each method's lowest state, which needn't be the real atom's.", "search": "The learned potentials PET-MAD-S v1.6.0 and PET-OMat-S v1.0.0 (with D3) and a third one relaxed 490 random, grown and altered starts, and any that split or came within 4.3 Å of its periodic image was dropped. PBEsol at 450 eV on a 2×2 k-mesh shifted off Γ began to relax 29 of their low structures, and went on with 9, of which 3 had the full settings. A potential also chose some of the relaxations' steps, but every structure here ends on DFT's own forces (at most 0.06 eV/Å, or 0.08 in the other relaxed methods).", "definitions": "A cluster is heaped if an atom sits on top of others, or stands over 1.2 Å above one and clearly further from the slab, so an upright one counts. Any other is called flat, and can be tilted, puckered or even three-dimensional. Either may be a saddle. One under which a bond of the slab has parted counts apart, as reacted. Reactions, alloying and defects weren't searched for. But for their difference, the energies are of the lower of flat and heaped, and a positive binding is a gain.", "known_errors": "This method missed our own marks against measurements. In r²SCAN+rVV10, dimers' binding on metals had a median error of 47% (0.09 eV; always guessing the measured median gives 34%), too strong in 6 of 14, with the right sign in 10 of 11 changes over 0.1 eV. Lone atoms' binding, nearly all on metals, had a median error of 26% (0.53 eV; always guessing the measured median gives 15%), too strong in 21 of 26, with the right sign in 48 of 62 changes over 0.1 eV. Whether the flat cluster of six is the lower gave the observed wetting in 50 of 59 pairs, and wrongly said 'wets' in 9 and 'does not wet' in 0, while guessing that metals alone are wetted gets 50. No nitride, silica or passivated face was among these. A search of twice the effort from another seed, on 25 random pairs of this sort, ended over 0.1 eV lower for 8 of 129 structures and as much higher for 1 (by at most 1.2 eV, or 11% of that one's binding against free atoms). It found 6 forms that the first hadn't, and missed 3. With a denser mesh (and a metal one layer thicker) or a wider sheet, the binding per atom of 12 clusters of four against free atoms moved by at most 0.09 eV (2%). Heaped less flat moved by at most 0.11 eV (10% of its mean size), but for one case whose new search missed the lowest heap, by 2.0 eV.", "doubts": ["Some of these results are doubtful; see the notes after them."], "energies_eV": {"heaped less flat, for the whole cluster (positive if flat is lower)": {"PBEsol": 1.34, "r²SCAN+rVV10": 1.39, "RPBE": 0.86}, "binding per atom, against lone adatoms": {"PBEsol": 1.92, "r²SCAN+rVV10": 1.91, "RPBE": 1.81}, "binding of the last atom, against a lone adatom": {"PBEsol": 2.88, "r²SCAN+rVV10": 2.95, "RPBE": 2.68}, "energy per atom over the bulk metal": {"PBEsol": 1.27, "r²SCAN+rVV10": 1.3, "RPBE": 1.34}, "binding per atom, against free atoms": {"PBEsol": 7.66, "r²SCAN+rVV10": 7.01, "RPBE": 6.13}, "binding against two clusters, of 4 and 2 atoms": {"PBEsol": 2.43, "r²SCAN+rVV10": 2.86}, "binding against two clusters, of 3 and 3 atoms": {"PBEsol": 3.68, "r²SCAN+rVV10": 4.06, "RPBE": 3.67}}, "agreement_on_the_sign": {"heaped less flat, for the whole cluster (positive if flat is lower)": "all 3 methods agree", "binding per atom, against lone adatoms": "all 3 methods agree"}, "reacted_over_the_lowest_intact_in_PBEsol_eV": -0.34, "structures_in_PBEsol": {"surface_cell_ang": [[12.41, 0.0], [0.0, 12.41]], "flat": {"shape": "planar", "raised_atoms": 0, "distances_between_neighbours_ang": [2.65, 2.65, 2.69, 2.85, 2.85, 2.85, 2.85], "each_atom's_nearest_in_the_slab_ang": ["N 2.03", "N 2.05", "N 2.05", "N 2.03", "N 2.03", "N 2.03"], "heights_over_the_clean_slab's_highest_atom_but_H_ang": [1.65, 1.63, 1.63, 1.65, 1.66, 1.66], "largest_move_of_a_slab_atom_but_H_ang": 0.41, "bader_charge_e": 1.72, "atoms'_Hirshfeld_moments_muB": [0.0, 0.0, 0.0, 0.0, 0.0, 0.0], "moment_of_the_cell_muB": 0.0, "work_function_eV": 3.67, "binding_within_the_cluster_lifted_off_and_frozen_eV": 22.03, "binding_of_that_frozen_cluster_to_the_slab_eV": 23.94, "distance_to_its_periodic_image_ang": 6.7, "atoms_from_its_middle_ang": ["Ta 1.33 2.86 0.01", "Ta -1.34 -0.01 -0.02", "Ta 1.34 0.01 -0.02", "Ta -1.33 -2.86 0.01", "Ta -1.32 2.85 0.01", "Ta 1.32 -2.85 0.01"], "nearest_slab_atoms_ang": ["N 1.61 3.09 -1.99", "N -1.61 -3.09 -1.99", "N 1.61 -3.09 -1.99", "N -1.61 3.09 -1.99", "N -1.56 0.00 -2.05", "N 1.56 0.00 -2.05", "Ta 0.00 1.55 -1.99", "Ta 0.00 -1.55 -1.99", "Ta 0.00 4.73 -1.84", "Ta 0.00 -4.73 -1.84", "Ta 3.25 1.49 -1.94", "Ta -3.25 -1.49 -1.94", "Ta 3.24 -1.49 -1.94", "Ta -3.24 1.49 -1.94", "Ta 3.17 4.74 -1.99", "Ta -3.17 -4.74 -1.99", "Ta 3.17 -4.74 -1.99", "Ta -3.17 4.74 -1.99"]}, "heaped": {"shape": "three-dimensional", "raised_atoms": 1, "distances_between_neighbours_ang": [2.53, 2.6, 2.6, 2.68, 2.68, 2.76, 2.76, 2.78, 2.79, 2.79], "each_atom's_nearest_in_the_slab_ang": ["Ta 2.61", "Ta 3.49", "N 2.05", "N 2.05", "N 2.05", "N 2.05"], "heights_over_the_clean_slab's_highest_atom_but_H_ang": [2.63, 3.26, 1.68, 1.69, 1.68, 1.69], "largest_move_of_a_slab_atom_but_H_ang": 0.46, "bader_charge_e": 1.26, "atoms'_Hirshfeld_moments_muB": [0.0, 0.0, 0.0, 0.0, 0.0, 0.0], "moment_of_the_cell_muB": 0.0, "work_function_eV": 3.54, "binding_within_the_cluster_lifted_off_and_frozen_eV": 28.64, "binding_of_that_frozen_cluster_to_the_slab_eV": 15.99, "distance_to_its_periodic_image_ang": 8.4, "atoms_from_its_middle_ang": ["Ta 0.00 2.24 0.53", "Ta 0.00 -0.21 1.16", "Ta -1.99 0.85 -0.42", "Ta -1.39 -1.87 -0.42", "Ta 1.99 0.85 -0.42", "Ta 1.39 -1.87 -0.42"], "nearest_slab_atoms_ang": ["N 1.55 -2.10 -2.45", "N -1.55 -2.10 -2.45", "N -1.63 1.04 -2.43", "N 1.63 1.03 -2.43", "Ta 0.00 2.55 -2.06", "Ta 0.00 -0.44 -2.32", "Ta -3.29 -0.65 -2.48", "Ta 3.29 -0.65 -2.48", "Ta -3.16 2.71 -2.45", "Ta 3.16 2.71 -2.45", "Ta 0.01 -3.81 -2.41", "N -4.66 1.03 -2.23", "Ta 3.16 -3.67 -2.44", "Ta -3.17 -3.67 -2.44", "N 4.67 1.03 -2.23"]}, "reacted": {"shape": "planar", "distances_between_neighbours_ang": [2.59, 2.6, 2.7, 2.71, 2.74, 2.75, 2.81, 3.23, 3.36], "each_atom's_nearest_in_the_slab_ang": ["N 2.07", "N 2.09", "N 2.01", "N 2.00", "N 2.09", "N 2.00"], "heights_over_the_clean_slab's_highest_atom_but_H_ang": [1.66, 1.7, 1.64, 1.62, 1.77, 1.98], "slab_bonds_parted": {"N–Ta": 2}, "largest_move_of_a_slab_atom_but_H_ang": 1.26, "bader_charge_e": 1.67, "atoms'_Hirshfeld_moments_muB": [0.0, 0.0, 0.0, 0.0, 0.0, 0.0], "moment_of_the_cell_muB": 0.0, "work_function_eV": 3.74, "distance_to_its_periodic_image_ang": 6.9, "atoms_from_its_middle_ang": ["Ta 1.30 0.24 -0.07", "Ta -1.37 -0.22 -0.02", "Ta 1.54 2.98 -0.09", "Ta -1.52 -2.92 -0.11", "Ta 1.04 -2.56 0.04", "Ta -0.99 2.49 0.25"], "nearest_slab_atoms_ang": ["N -2.19 3.72 -0.76", "N -1.64 -3.02 -2.10", "N 1.49 3.23 -2.09", "N 1.58 0.08 -2.11", "N 1.52 -3.00 -1.94", "N -1.72 0.07 -2.07", "Ta -0.07 -1.43 -2.09", "Ta -0.05 1.57 -2.16", "Ta 3.20 1.67 -2.04", "Ta -0.40 4.45 -1.82", "Ta -2.95 1.92 -1.83", "Ta 0.01 -4.69 -2.03", "Ta -3.36 -1.47 -2.04", "Ta -3.30 -4.53 -2.11", "Ta 3.10 4.84 -2.09", "Ta 3.18 -1.48 -2.02"]}}, "lone_adatom": {"binding_against_the_free_atom_eV": {"PBEsol": 5.74, "r²SCAN+rVV10": 5.09, "RPBE": 4.32}, "in_PBEsol": {"each_atom's_nearest_in_the_slab_ang": ["N 1.94"], "heights_over_the_clean_slab's_highest_atom_but_H_ang": [1.5], "largest_move_of_a_slab_atom_but_H_ang": 0.44, "bader_charge_e": 0.28, "atoms'_Hirshfeld_moments_muB": [0.0], "moment_of_the_cell_muB": 0.0, "work_function_eV": 3.25}}, "free_atom's_unpaired_electrons": {"PBEsol": 3.0, "r²SCAN+rVV10": 3.0, "RPBE": 3.0}, "bulk_metal_cohesive_energy_eV": {"PBEsol": 8.93, "r²SCAN+rVV10": 8.3, "RPBE": 7.48}, "clean_slab_in_PBEsol": {"work_function_eV": 3.39}, "other_runs": "Those of the lone adatom, the clean slab and the other references are in this pair's record of two atoms, and each smaller cluster's in its own.", "notes_on_the_results": {"doubts": ["With 1, 2, 3, 4, 5 and 6 Ta a reacted structure lies lower in PBEsol, so the intact ones that the energies use are only metastable.", "The clean slab is magnetic in r²SCAN+rVV10, which may be an artefact, and the energies there include whatever of that magnetism the metal quenches."]}, "run_times": ["relaxations with a learned potential, and not DFT, 5 runs (102 atoms): 1 to 32 s each on one shared H100.", "search for a cluster's structures on the learned potential PET-MAD-S v1.6.0 (102 atoms): 635 s on 8 vCPUs (AMD EPYC).", "search for a cluster's structures on the learned potential PET-OMat-S v1.0.0 (102 atoms): 373 s on 8 vCPUs (Intel Xeon).", "PBEsol points of a first look at a cluster, in the DFT code, 11 runs (102 atoms): 128 to 606 s each on 8 vCPUs (AMD EPYC, Intel Xeon).", "PBEsol points of a first look at a cluster (first steps chosen on PET-OMat-S v1.0.0, corrected to them), in the DFT code, 9 runs (102 atoms): 160 to 247 s each on 8 vCPUs (AMD EPYC).", "PBEsol points of a first look at a cluster (first steps chosen on PET-MAD-S v1.6.0, corrected to them), in the DFT code, 9 runs (102 atoms): 143 to 431 s each on 8 vCPUs (AMD EPYC, Intel Xeon).", "PBEsol points that relax a cluster, in the DFT code, 4 runs (102 atoms): 276 to 718 s each on 8 vCPUs (AMD EPYC, Intel Xeon).", "PBEsol points that relax a cluster (first steps chosen on PET-OMat-S v1.0.0, corrected to them), in the DFT code, 2 runs (102 atoms): 220 to 533 s each on 8 vCPUs (AMD EPYC).", "PBEsol points that relax a cluster (first steps chosen on PET-MAD-S v1.6.0, corrected to them), in the DFT code, 3 runs (102 atoms): 380 to 515 s each on 8 vCPUs (AMD EPYC).", "PBEsol points that relax a cluster, with the search for lower states, in the DFT code, 3 runs (102 atoms): 715 to 996 s each on 32 vCPUs (AMD EPYC, Intel Xeon).", "r²SCAN+rVV10 points that relax a cluster, with the search for lower states, in the DFT code, 3 runs (102 atoms): 2,999 to 6,011 s each on 32 vCPUs (AMD EPYC, Intel Xeon).", "RPBE points that relax a cluster, with the search for lower states, in the DFT code, 2 runs (102 atoms): 2,071 to 3,719 s each on 32 vCPUs (AMD EPYC).", "PBEsol single points of a cluster lifted off its slab, with the search for lower states, in the DFT code, 2 runs (6 atoms): 234 to 298 s each on 8 vCPUs (AMD EPYC)."]}